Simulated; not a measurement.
{"material": "R-3c PrAlO₃(10-14) on F-43m GaN(110)", "family": "junctions of semiconductors and insulators", "design": {"substrate": "GaN F-43m", "film": "PrAlO3", "fit": 1}, "method": "One abrupt interface between two stoichiometric slabs in vacuum, at 0 K, with the film strained to the substrate. Indices are on the axes of each space group's standard setting. Each crystal was relaxed beforehand in r²SCAN+rVV10 in VASP. The learned potential PET-MAD ranked its faces and endings, and with D3 chose the arrangement, and but for magnetic metals and some other magnets set the film's thinning and inner displacements and each slab's far face, which DFT holds as they are. r²SCAN+rVV10 in our DFT code (PAW, 480 eV, dipole correction) relaxed up to 6 Å on each side of the interface, and the same atoms of each slab alone, for up to three pairs of endings. The values are those of the pair with the highest work of separation less the cost of its two cuts, which is the potential's less what the bare slabs gain in DFT. Band edges are those of the unstrained bulk crystals in HSE06, plus any spin–orbit shift from r²SCAN in VASP, lined up by the atoms' potentials in each slab's middle, and followed to the interface along any field there.", "check_against_measurements": {"summary": "The valence offsets were compared with published measurements on 103 pairs, whatever face was measured, and the conduction offsets on 40, many of them derived from measured gaps. They were 0.91 and 0.93 eV off (root mean square). Half of the valence offsets were within 0.38 eV, but 19 missed by over 1 eV, and the worst by 3.9 eV. Sorted afterwards, those with a face that is said to be made neutral by a partly filled plane, or with a warning of a field, did no better than predicting no change, and those with a gap of over 6 eV were about 1.2 eV off. The work and the dipole are unchecked. About a fifth of the library was added after this comparison: most of its magnets, ordered alloys and semimetals, every crystal of over 24 atoms, and those with Pr, Nd or a noble gas.", "properties": {"valence offset": {"bar": "missed, with a mean error in a change of 0.92 eV, against a bar of 0.35 and 1.76 for predicting no change", "least_change_taken_as_resolved": "0.95 eV"}, "conduction offset": {"bar": "missed, with a mean error in a change of 0.70 eV, against a bar of 0.35 and 1.42 for predicting no change", "least_change_taken_as_resolved": "0.95 eV"}}}, "known_limit": "Our DFT code often warns that a k-mesh, which is shifted off Γ, lacks the crystal's symmetry. For 107 bulk crystals with that warning, the HSE06 gaps were within 0.1 eV of VASP's. Its effect on the slabs is untested.", "warnings": ["The 4f electrons of Pr are held in the core, as for a trivalent atom, by pslibrary's PAW files with an added f projector that was set by agreement with VASP.", "In real PrAlO₃, 4f levels can lie inside this gap, which may then be narrower by over 1 eV, with a higher valence edge, and neither code has them.", "Nothing tests how far the two crystals would react in time, or whether this interface could be grown. Other faces, endings or oxygen contents can give very different values."], "caution": "Some of these results are doubtful; see the notes after them.", "substrate": {"formula": "GaN", "space_group": "F-43m", "lattice_lengths_A": [4.497, 4.497, 4.497], "face": "(110)", "cells_in_the_ending": 1, "outer_planes_before_relaxing": "GaN, GaN at 1.6 Å", "on_the_relaxed_bare_face": "each element's outermost atom lies at a depth of 0.0 Å for N and 0.2 Å for Ga", "hse06_gap_eV": 3.0, "r2scan_rvv10_gap_without_spin_orbit_coupling_eV": 2.14, "spin_orbit_coupling_included": true, "bare_ionisation_energy_eV": 6.66, "bare_electron_affinity_eV": 3.66}, "film": {"formula": "PrAlO3", "space_group": "R-3c", "lattice_lengths_A": [5.335, 5.335, 12.949], "face": "(10-14)", "cells_in_the_ending": 1, "outer_planes_before_relaxing": "O₂, Pr₂Al₂O₂ at 1.2 Å, O₄ at 2.5 Å (the cut goes through a plane of O₄, and leaves it partly filled, with O₂)", "on_the_relaxed_bare_face": "each element's outermost atom lies at a depth of 0.0 Å for O, 0.9 Å for Pr and 1.1 Å for Al", "note": "The lattice lengths are the unstrained crystal's, and the bare levels the strained film's.", "hse06_gap_eV": 5.44, "r2scan_rvv10_gap_without_spin_orbit_coupling_eV": 4.48, "spin_orbit_coupling_included": true, "bare_ionisation_energy_eV": 7.73, "bare_electron_affinity_eV": 2.29}, "fit": "1 cell of PrAlO₃(10-14) on 3 of GaN(110), with [1-210] along [1-1-2], in 42.9 Å² and 142 atoms; the film is strained by +3.5% and +3.2% in the plane and −1.7% along its normal", "values": {"valence_offset_eV": -1.91, "conduction_offset_eV": 0.53, "work_of_separation_J_per_m2": 2.38, "shortest_distance_across_A": 1.86, "interface_dipole_eV": -0.84, "alignment": "straddling (type I), with the lower conduction edge in GaN and the higher valence edge in GaN"}, "standard_errors": {}, "definitions": {"valence_offset_eV": "The film's valence edge less the substrate's.", "conduction_offset_eV": "The film's conduction edge less the substrate's.", "work_of_separation_J_per_m2": "The energy to part the interface into two relaxed slabs, with the film still strained.", "shortest_distance_across_A": "The shortest distance between an atom of the substrate and one of the film.", "interface_dipole_eV": "How far joining raises the film's levels against the substrate's, from where a common vacuum level puts them."}, "search": ["the learned potential PET-MAD, with D3's dispersion, relaxed 32 placings, and has a work of separation of 2.35 J/m² for this one", "GaN ends, before relaxing and in one cell of its face, in GaN, GaN at 1.6 Å", "PrAlO₃ ends, before relaxing and in one cell of its face, in O₂, Pr₂Al₂O₂ at 1.2 Å, O₄ at 2.5 Å (the cut goes through a plane of O₄, and leaves it partly filled, with O₂)", "the potential has no spin, and was given La in place of Pr"], "other_endings": [], "bonding": "shortest distance across 1.86 Å (O–Ga, the film's atom first); contacts within 1.17 times their covalent radii and 0.7 Å of both atoms' shortest: O–Ga 7.0 per nm² at 1.86–2.02 Å, Pr–N 2.3 per nm² at 2.37 Å", "structure": {"cell_A": [[3.18, 4.497, 0.0], [-6.359, 4.497, 0.0], [0.0, 0.0, 50.4]], "symbols": "Ga N Ga N Ga N Ga N Ga N Ga N Ga N Ga N Ga N Ga N Ga N Ga N Ga N Ga N Ga N Ga N Ga N Ga N Ga N Ga N Ga N Ga N Ga N Ga N Ga N Ga N Ga N Ga N Ga N Ga N Ga N Ga N Ga N Ga N Ga N Ga N O O Pr Pr Al Al O O O O O O Pr Pr Al Al O O O O O O Pr Pr Al Al O O O O O O Pr Pr Al Al O O O O O O Pr Pr Al Al O O O O O O Pr Pr Al Al O O O O O O Pr Pr Al Al O O O O", "substrate_atoms": 72, "positions_from_the_learned_potential_A": [[-1.59, 6.96, 7.2], [-3.18, 3.36, 6.97], [-3.18, 4.51, 8.53], [-1.59, 5.61, 8.57], [-1.59, 6.75, 10.18], [-3.18, 7.88, 10.15], [-3.18, 4.5, 11.75], [-1.59, 5.62, 11.75], [-1.59, 6.74, 13.34], [-3.18, 7.87, 13.34], [-0.0, 4.5, 14.93], [-1.59, 5.62, 14.93], [-1.59, 6.74, 16.52], [-3.18, 3.37, 16.52], [-3.18, 4.5, 18.11], [-1.59, 5.62, 18.11], [-1.58, 6.74, 19.71], [-3.18, 7.85, 19.67], [-3.18, 4.52, 21.25], [-1.58, 5.62, 21.31], [-1.55, 6.75, 22.94], [-3.17, 7.81, 22.8], [-3.12, 4.63, 24.32], [-1.53, 5.67, 24.58], [1.59, 2.47, 7.2], [-3.18, 7.86, 6.97], [0.0, 0.02, 8.53], [-4.77, 5.61, 8.57], [1.59, 2.26, 10.18], [0.0, 3.38, 10.15], [0.0, 0.0, 11.75], [-4.77, 5.62, 11.75], [1.59, 2.25, 13.34], [0.0, 3.37, 13.34], [-3.18, 4.5, 14.93], [-4.77, 5.62, 14.93], [1.59, 2.25, 16.52], [-3.18, 7.87, 16.52], [0.0, 0.0, 18.11], [-4.77, 5.62, 18.11], [1.58, 2.25, 19.7], [-0.0, 3.37, 19.69], [-3.18, 8.98, 21.24], [-4.78, 5.62, 21.31], [-4.77, 6.72, 22.95], [-0.01, 3.33, 22.86], [-0.05, 0.08, 24.21], [-4.81, 5.61, 24.65], [-1.59, 2.47, 7.2], [0.0, 3.36, 6.97], [0.0, 4.51, 8.53], [1.59, 5.61, 8.57], [-1.59, 2.26, 10.18], [-3.18, 3.38, 10.15], [-0.0, 4.5, 11.75], [-1.59, 1.12, 11.75], [-1.59, 2.25, 13.34], [-3.18, 3.37, 13.34], [-3.18, 8.99, 14.93], [1.59, 5.62, 14.93], [-1.59, 2.25, 16.52], [-0.0, 3.37, 16.52], [-0.0, 4.5, 18.11], [-1.59, 1.12, 18.11], [-1.59, 2.25, 19.68], [-3.18, 3.38, 19.68], [0.01, 4.49, 21.28], [1.59, 5.61, 21.25], [-1.63, 2.27, 22.83], [-3.19, 3.42, 22.82], [-0.02, 4.5, 24.36], [1.55, 5.59, 24.3], [0.69, 1.01, 43.43], [-0.53, 6.03, 43.42], [-4.64, 3.52, 42.53], [-1.49, 1.22, 42.53], [-1.37, 4.82, 42.36], [-4.8, 6.7, 42.36], [-3.12, 5.68, 42.44], [0.16, 3.57, 42.42], [-3.73, 8.07, 41.45], [-2.32, 3.36, 41.45], [-0.85, 5.66, 40.85], [0.96, 1.43, 40.85], [0.11, 3.52, 39.82], [-3.09, 5.74, 39.82], [0.09, 0.13, 39.83], [-3.08, 2.39, 39.83], [-1.55, 1.17, 39.87], [-4.6, 3.59, 39.82], [-2.1, 3.59, 38.69], [-3.93, 7.83, 38.7], [0.69, 1.16, 38.31], [-0.64, 5.95, 38.3], [-4.67, 3.52, 37.18], [-1.5, 1.25, 37.19], [-1.5, 4.63, 37.19], [1.68, 2.39, 37.19], [-3.2, 5.63, 37.23], [0.21, 3.63, 37.15], [-3.68, 8.08, 36.05], [-2.35, 3.35, 36.05], [-0.93, 5.69, 35.72], [0.92, 1.43, 35.72], [0.08, 3.53, 34.58], [-3.11, 5.76, 34.58], [0.07, 0.15, 34.58], [-3.11, 2.4, 34.58], [1.55, 5.64, 34.62], [-4.58, 3.65, 34.54], [-2.11, 3.6, 33.44], [-3.95, 7.86, 33.44], [0.64, 1.21, 33.12], [-0.69, 5.94, 33.11], [-4.7, 3.54, 31.97], [-1.54, 1.27, 31.98], [-1.53, 4.66, 31.97], [1.64, 2.41, 31.97], [-3.24, 5.66, 32.01], [0.17, 3.66, 31.93], [-3.72, 8.08, 30.81], [-2.41, 3.38, 30.83], [-0.93, 5.72, 30.49], [0.91, 1.44, 30.46], [0.1, 3.56, 29.33], [-3.17, 5.8, 29.38], [0.01, 0.17, 29.32], [-3.08, 2.4, 29.35], [-1.59, 1.2, 29.46], [-4.67, 3.62, 29.26], [-2.06, 3.55, 28.23], [2.26, 3.43, 28.21], [0.63, 1.28, 27.69], [-0.6, 5.86, 27.8], [-4.78, 3.43, 26.79], [-1.58, 1.39, 26.65], [-1.66, 4.63, 26.74], [-4.59, 6.8, 26.54], [-3.13, 5.75, 27.01], [-0.02, 3.7, 26.21], [-3.64, 8.1, 25.74], [-2.71, 3.45, 25.75]], "relaxed_positions_A": [[-1.59, 6.96, 7.2], [-3.18, 3.36, 6.97], [-3.18, 4.51, 8.53], [-1.59, 5.61, 8.57], [-1.59, 6.75, 10.18], [-3.18, 7.88, 10.15], [-3.18, 4.5, 11.75], [-1.59, 5.62, 11.75], [-1.59, 6.74, 13.34], [-3.18, 7.87, 13.34], [0.0, 4.5, 14.93], [-1.59, 5.62, 14.93], [-1.59, 6.74, 16.52], [-3.18, 3.37, 16.52], [-3.18, 4.5, 18.11], [-1.59, 5.62, 18.11], [-1.58, 6.74, 19.71], [-3.18, 7.85, 19.68], [-3.18, 4.52, 21.25], [-1.57, 5.62, 21.31], [-1.55, 6.75, 22.94], [-3.17, 7.81, 22.81], [-3.12, 4.63, 24.34], [-1.53, 5.68, 24.59], [1.59, 2.47, 7.2], [-3.18, 7.86, 6.97], [0.0, 0.02, 8.53], [-4.77, 5.61, 8.57], [1.59, 2.26, 10.18], [0.0, 3.38, 10.15], [0.0, 0.0, 11.75], [-4.77, 5.62, 11.75], [1.59, 2.25, 13.34], [0.0, 3.37, 13.34], [-3.18, 4.5, 14.93], [-4.77, 5.62, 14.93], [1.59, 2.25, 16.52], [-3.18, 7.87, 16.52], [0.0, 0.0, 18.11], [-4.77, 5.62, 18.11], [1.58, 2.24, 19.71], [-0.0, 3.37, 19.69], [-3.19, 8.98, 21.24], [-4.78, 5.62, 21.32], [-4.77, 6.72, 22.96], [-0.0, 3.33, 22.87], [-0.05, 0.08, 24.22], [-4.81, 5.61, 24.67], [-1.59, 2.47, 7.2], [0.0, 3.36, 6.97], [0.0, 4.51, 8.53], [1.59, 5.61, 8.57], [-1.59, 2.26, 10.18], [-3.18, 3.38, 10.15], [0.0, 4.5, 11.75], [-1.59, 1.12, 11.75], [-1.59, 2.25, 13.34], [-3.18, 3.37, 13.34], [-3.18, 8.99, 14.93], [1.59, 5.62, 14.93], [-1.59, 2.25, 16.52], [0.0, 3.37, 16.52], [0.0, 4.5, 18.11], [-1.59, 1.12, 18.11], [-1.59, 2.25, 19.68], [-3.18, 3.38, 19.69], [0.01, 4.49, 21.28], [1.59, 5.62, 21.25], [-1.63, 2.28, 22.84], [-3.19, 3.43, 22.83], [-0.01, 4.51, 24.37], [1.55, 5.6, 24.3], [0.69, 1.01, 43.41], [-0.53, 6.03, 43.41], [-4.64, 3.51, 42.51], [-1.49, 1.22, 42.51], [-1.37, 4.81, 42.34], [-4.79, 6.69, 42.34], [-3.12, 5.67, 42.42], [0.17, 3.57, 42.4], [-3.73, 8.07, 41.43], [-2.31, 3.36, 41.44], [-0.85, 5.65, 40.83], [0.96, 1.43, 40.83], [0.12, 3.51, 39.8], [-3.09, 5.74, 39.8], [0.1, 0.13, 39.81], [-3.07, 2.38, 39.81], [-1.55, 1.16, 39.85], [-4.6, 3.59, 39.8], [-2.1, 3.59, 38.68], [-3.93, 7.82, 38.68], [0.69, 1.16, 38.29], [-0.63, 5.95, 38.28], [-4.66, 3.51, 37.17], [-1.5, 1.24, 37.17], [-1.49, 4.63, 37.17], [1.69, 2.38, 37.17], [-3.19, 5.63, 37.21], [0.21, 3.63, 37.13], [-3.67, 8.08, 36.03], [-2.34, 3.35, 36.03], [-0.92, 5.69, 35.71], [0.92, 1.43, 35.7], [0.09, 3.53, 34.56], [-3.11, 5.75, 34.56], [0.08, 0.15, 34.56], [-3.1, 2.4, 34.56], [1.56, 5.64, 34.6], [-4.58, 3.64, 34.52], [-2.1, 3.6, 33.42], [-3.95, 7.86, 33.42], [0.65, 1.21, 33.1], [-0.69, 5.94, 33.09], [-4.7, 3.54, 31.95], [-1.54, 1.27, 31.96], [-1.53, 4.66, 31.95], [1.65, 2.41, 31.95], [-3.23, 5.65, 31.99], [0.17, 3.66, 31.91], [-3.68, 8.09, 30.81], [-2.42, 3.35, 30.84], [-0.96, 5.72, 30.46], [0.91, 1.47, 30.44], [0.11, 3.57, 29.34], [-3.18, 5.81, 29.39], [0.0, 0.18, 29.31], [-3.08, 2.4, 29.34], [-1.61, 1.17, 29.47], [-4.65, 3.65, 29.24], [-2.03, 3.55, 28.24], [2.25, 3.4, 28.23], [0.6, 1.28, 27.69], [-0.59, 5.89, 27.78], [-4.79, 3.44, 26.8], [-1.58, 1.42, 26.65], [-1.66, 4.64, 26.75], [-4.6, 6.81, 26.56], [-3.13, 5.76, 27.03], [-0.02, 3.71, 26.22], [-3.65, 8.11, 25.76], [-2.71, 3.46, 25.77]], "largest_force_eV_per_A": 0.017}, "notes_on_the_results": {"warnings": ["PrAlO₃'s bare levels, and so the dipole, are those of its partly filled plane, and may be far from a real surface's. So may the line-up, where the crystals hardly bond."]}, "run_times": ["structure search with the learned potential PET-MAD and D3 (142 atoms): 378 s on 16 vCPUs (AMD EPYC).", "r²SCAN+rVV10 potentials and edges of a bulk crystal in our DFT code, 2 runs (2 to 10 atoms): 6 to 10 s each on 16 vCPUs (AMD EPYC).", "HSE06 band edges of a bulk crystal in our DFT code (2 atoms): 4 s on 16 vCPUs (AMD EPYC).", "HSE06 band edges of a bulk crystal in our DFT code (10 atoms): 59 s on 16 vCPUs (AMD EPYC).", "r²SCAN+rVV10 relaxation of a slab in our DFT code, 3 runs (70 to 142 atoms): 77 to 233 s each on 16 vCPUs (AMD EPYC, Intel Xeon).", "r²SCAN+rVV10 single point of a slab in our DFT code, 3 runs (70 to 142 atoms): 28 to 164 s each on 16 vCPUs (AMD EPYC)."]}